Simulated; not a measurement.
{"property": "how strain changes a point defect's energies", "host": "monoclinic HfO2", "formula": "HfO2", "defect": "F on a site of O paired with S on a site of O", "symbol": "F_O–S_O", "method": "Plane-wave PAW DFT, in a supercell of 144 sites with one k-point away from Γ, Gaussian smearing of 0.01 eV and no symmetry, at 0 K and without vibrations, dispersion or spin–orbit coupling. Each charge starts from its own lowest site, structure and spin, which a search of many sites, rebonded shapes and random moves had found in r²SCAN and HSE06, without strain and with an older build. HSE06 relaxed the atoms to 0.005 eV/Å without strain, and to 0.01 at each strain of the series. DD-r²SCAN and r²SCAN each moved the atoms again, without strain. Each method has its own lattice and elastic constants, and its cutoff's middle is 510 eV in HSE06, 570 eV in DD-r²SCAN and 570 eV in r²SCAN. DD-r²SCAN is a dielectric-dependent global hybrid on r²SCAN, whose 22.0% of exact exchange is the inverse of r²SCAN's optical permittivity. Each relaxed cell was searched for lower electronic states. A strained one starts from the unstrained structure and magnetic order, so another form may come lower under strain. Dipoles come from the stress less the perfect supercell's, averaged over the defect's own symmetry. Charged formation energies have Kumagai and Oba's correction, with r²SCAN's static permittivity and its slope in the strain. Their dipoles take the band edge's own slope, in place of the program's estimated offset.", "known_error": "Against measurements, and as a share of their mean size, HSE06 missed the volumes of 12 dopants in Si, Ge, GaAs and diamond by 20% on average, the pressure shifts of 16 levels in Si, Ge, GaAs and InP by 19%, and the traceless dipoles of 6 defects in Si and diamond by 26%, with every clear sign right. Most of those levels' shifts are largely the band's own. No other host was checked, and so no oxide or nitride.", "definitions": "Strain and stress are positive in tension. The conventional cell's a lies along x and its b in the plane of x and y, and tensors are listed as xx, yy, zz, yz, xz and xy. The elastic dipole is minus the formation energy's slope in the strain, with the atoms' chemical potentials fixed. The relaxation volume is that energy's slope in the pressure, where 1 Å³ is 6.24 meV/GPa. It's the crystal's change of volume at a fixed number of sites. An atom's listed neighbours are only its nearest, and may leave out bonds that are over about a tenth longer. A charged defect's values depend on where its electrons go, and have the Fermi level tied to the valence band's top unless they name the conduction band. Where a strain splits either edge, dipoles and slopes take its mean, while the series takes the highest valence state and the lowest conduction one. Under biaxial strain the crystal is a film on the named plane with a free face, and under uniaxial stress a bar along the named direction with free sides, both by linear elasticity. The values hold only for the printed form and its copies under the host's symmetry. Any form on an unlike site or along an unlike bond wasn't strained, though it can lie close in energy and have slopes of the other sign.", "notes": ["At the charge +3: In the search this pair lay above its separated parts at every Fermi level, so it isn't bound, and would last only while they can't move.", "By the search it can also take the charge +5 and +7, at which it wasn't strained."], "host_crystal": {"space_group": "P2_1/c", "a_b_c_Å": {"HSE06": [5.127, 5.174, 5.302], "DD-r²SCAN": [5.102, 5.164, 5.274], "r²SCAN": [5.113, 5.182, 5.295]}, "β_in_HSE06_degrees": 99.6, "volume_per_atom_Å3": {"HSE06": 11.56, "DD-r²SCAN": 11.42, "r²SCAN": 11.53}, "bulk_modulus_GPa": {"HSE06": 209, "DD-r²SCAN": 202, "r²SCAN": 195}, "elastic_constants_in_HSE06_GPa": {"C11": 358, "C12": 180, "C13": 107, "C15": 45, "C22": 421, "C23": 174, "C25": -9, "C33": 305, "C35": 2, "C44": 97, "C46": -11, "C55": 101, "C66": 141}, "band_gap_eV": {"HSE06": 5.72, "DD-r²SCAN": 6.59, "r²SCAN": 4.59}, "gap_under_pressure_meV_per_GPa": {"HSE06": 0.4, "DD-r²SCAN": 7.8, "r²SCAN": 5.4}, "dipole_to_add_per_unit_charge_for_the_conduction_band_in_HSE06_eV": [0.9, 1.7, -2.1, 0.0, -2.7, 0.0]}, "states": [{"charge": 3, "net_spin_μB": 0, "structure_in_HSE06": {"point_group_within_0.1_Å": "1", "in_words": "One F has 3 Hf at 2.18 to 2.34 Å, 4 O at 2.48 to 2.60 Å and 1 S at 2.60 Å, and lies 0.35 Å from a site of O, which in the perfect crystal has 3 neighbours at a mean 2.08 Å. One S lies between the sites, with 1 O at 1.68 Å. A site of O, which in the perfect crystal has 3 neighbours at a mean 2.08 Å, is empty, with 3 Hf at 2.26 to 2.34 Å from its middle. The host's other largest moves are Hf by 0.35 Å.", "nearest_atoms_Å": ["F 0.54 1.76 0.16", "S -0.34 -0.66 0.47", "O -0.41 -1.75 1.74", "Hf -1.44 2.67 0.01", "Hf 1.15 2.21 2.25", "Hf -0.95 -0.38 -2.69", "Hf -1.49 -2.82 0.01", "Hf 1.92 -0.03 -0.45", "O 0.80 0.56 -2.11", "O 2.67 1.05 1.21", "O -0.60 3.23 1.86", "O -0.19 4.10 -0.70"]}, "Bader_charges_and_volumes_in_HSE06": "F -0.82 e and 10.7 Å³; S -0.08 e and 17.2 Å³; the perfect host's Hf +2.77 e and 9.8 Å³; the perfect host's O -1.39 e and 12.5 Å³", "elastic_dipole_eV": {"HSE06": [10.3, 19.8, 12.1, 3.7, 4.2, -1.2], "DD-r²SCAN": [9.5, 20.5, 9.7, 3.9, 4.5, -1.0], "r²SCAN": [10.0, 20.0, 10.0, 3.8, 4.2, -1.1]}, "relaxation_volume_Å3": {"HSE06": 8.9, "DD-r²SCAN": 7.2, "r²SCAN": 7.9}, "relaxation_volume_with_the_Fermi_level_at_the_conduction_band_Å3": {"HSE06": 9.1, "DD-r²SCAN": 10.9, "r²SCAN": 10.5}, "slopes_of_the_formation_energy": {"meV_per_%_of_biaxial_strain": {"(0 0 1)": {"HSE06": -176, "DD-r²SCAN": -195, "r²SCAN": -191}}, "meV_per_%_of_strain_under_uniaxial_stress": {"[1 0 0]": {"HSE06": 9, "DD-r²SCAN": 17, "r²SCAN": 10}}}}, {"charge": 1, "net_spin_μB": 0, "structure_in_HSE06": {"point_group_within_0.1_Å": "1", "in_words": "One F has 3 Hf at 2.19 to 2.32 Å and 3 O at 2.47 to 2.57 Å, and lies 0.44 Å from a site of O, which in the perfect crystal has 3 neighbours at a mean 2.08 Å. One S has 2 Hf at 2.38 to 2.42 Å, 1 Hf at 2.57 Å, 1 F at 2.65 Å, 4 O at 2.72 to 2.82 Å and 1 Hf at 3.01 Å, and lies 0.81 Å from a site of O, which in the perfect crystal has 3 neighbours at a mean 2.08 Å. The host's other largest moves are O by 0.38 Å and Hf by 0.31 Å.", "nearest_atoms_Å": ["F 0.51 1.22 0.10", "S -0.48 -1.22 -0.14", "Hf -1.51 2.05 -0.05", "Hf 1.08 1.61 2.21", "Hf 1.79 -0.62 -0.50", "Hf -1.55 -3.38 0.08", "O 2.60 0.45 1.16", "O -0.68 2.60 1.84", "O -0.28 3.53 -0.72", "Hf -0.98 -0.97 -2.65", "O 0.81 0.03 -2.31", "O -2.52 -2.19 -1.66", "O -0.83 -2.78 2.10", "O -2.12 0.61 -1.48", "Hf -1.83 -1.06 2.55"]}, "Bader_charges_and_volumes_in_HSE06": "F -0.82 e and 10.8 Å³; S -1.17 e and 20.4 Å³", "elastic_dipole_eV": {"HSE06": [8.5, 19.2, 0.6, -2.5, 3.4, 3.1], "DD-r²SCAN": [8.0, 19.2, -1.0, -2.6, 3.9, 3.3], "r²SCAN": [8.1, 18.8, -0.3, -2.4, 3.6, 3.1]}, "relaxation_volume_Å3": {"HSE06": 4.2, "DD-r²SCAN": 2.3, "r²SCAN": 2.9}, "relaxation_volume_with_the_Fermi_level_at_the_conduction_band_Å3": {"HSE06": 4.3, "DD-r²SCAN": 3.5, "r²SCAN": 3.8}, "slopes_of_the_formation_energy": {"meV_per_%_of_biaxial_strain": {"(0 0 1)": {"HSE06": -260, "DD-r²SCAN": -270, "r²SCAN": -260}}, "meV_per_%_of_strain_under_uniaxial_stress": {"[1 0 0]": {"HSE06": 6, "DD-r²SCAN": 17, "r²SCAN": 11}}}}, {"charge": -1, "net_spin_μB": 0, "structure_in_HSE06": {"point_group_within_0.1_Å": "1", "in_words": "One S lies between the sites, with 4 Hf at 2.37 to 2.66 Å, 2 O at 2.56 to 2.60 Å, 1 F at 2.66 Å and 1 O at 2.80 Å. One F has 1 Hf at 2.13 Å, 2 Hf at 2.31 to 2.38 Å and 1 O at 2.48 Å, and lies 0.61 Å from a site of O, which in the perfect crystal has 3 neighbours at a mean 2.08 Å. A site of O, which in the perfect crystal has 3 neighbours at a mean 2.08 Å, is empty, with 3 Hf at 2.06 to 2.20 Å from its middle. The host's other largest moves are O by 0.33 Å.", "nearest_atoms_Å": ["F -0.03 -1.73 0.91", "S 0.35 0.40 -0.63", "Hf -1.03 1.97 -2.16", "Hf 1.48 -2.81 -0.13", "Hf 1.49 2.50 -0.04", "Hf -1.71 -0.12 0.43", "Hf 1.00 -0.56 2.62", "O -0.21 -2.02 3.36", "O 2.76 0.91 -1.31", "O 0.26 0.70 -3.22", "Hf 1.82 -0.52 -2.65", "O 2.16 1.00 1.41"]}, "Bader_charges_and_volumes_in_HSE06": "S -1.30 e and 20.3 Å³; F -0.82 e and 10.8 Å³", "elastic_dipole_eV": {"HSE06": [19.4, 10.4, 14.4, 0.9, -0.5, 5.3], "DD-r²SCAN": [21.5, 10.5, 18.1, 0.9, -1.0, 5.6], "r²SCAN": [21.1, 10.4, 17.6, 0.4, -1.2, 5.7]}, "relaxation_volume_Å3": {"HSE06": 12.3, "DD-r²SCAN": 15.4, "r²SCAN": 15.5}, "relaxation_volume_with_the_Fermi_level_at_the_conduction_band_Å3": {"HSE06": 12.2, "DD-r²SCAN": 14.1, "r²SCAN": 14.7}, "slopes_of_the_formation_energy": {"meV_per_%_of_biaxial_strain": {"(0 0 1)": {"HSE06": -167, "DD-r²SCAN": -150, "r²SCAN": -151}}, "meV_per_%_of_strain_under_uniaxial_stress": {"[1 0 0]": {"HSE06": -138, "DD-r²SCAN": -165, "r²SCAN": -160}}}}], "levels": [{"transition": "(+3/+1)", "above_the_valence_band_eV": {"HSE06": 1.84, "DD-r²SCAN": 2.2, "r²SCAN": 1.03}, "growth_of_its_distance_from_the_valence_band_meV_per_GPa": {"HSE06": -15, "DD-r²SCAN": -15, "r²SCAN": -16}, "growth_of_its_distance_from_the_conduction_band_meV_per_GPa": {"HSE06": 15, "DD-r²SCAN": 23, "r²SCAN": 21}}, {"transition": "(+1/-1)", "notes": ["These charges' lowest forms are different centres, on unlike sites, along unlike axes or with their parts exchanged. So this level and its shifts hold only if the defect can move from one to the other."], "above_the_valence_band_eV": {"HSE06": 5.32, "DD-r²SCAN": 5.93, "r²SCAN": 4.54}, "growth_of_its_distance_from_the_valence_band_meV_per_GPa": {"HSE06": 25, "DD-r²SCAN": 41, "r²SCAN": 39}, "growth_of_its_distance_from_the_conduction_band_meV_per_GPa": {"HSE06": -25, "DD-r²SCAN": -33, "r²SCAN": -34}}], "agreement_of_the_methods": "Each of the defect's volumes and slopes has 3 methods. Of the 16 that aren't close to zero, they agree on every sign, and their range is a median 18% of the largest size. They agree on the order of the charges' volumes.", "series_in_HSE06": {"hydrostatic_pressure": {"volume_change_%": [-1.5, 0.0, 1.5], "pressure_GPa": [3.05, 0.0, -3.16], "band_gap_eV": [5.732, 5.718, 5.723], "charge_+3": {"change_in_formation_energy_meV": [153, 0, -197], "the_same_at_the_conduction_band_meV": [194, 0, -182], "mean_distance_from_F_to_its_3_nearest_Hf_Å": [2.244, 2.249, 2.255], "mean_distance_from_S_to_its_1_nearest_O_Å": [1.675, 1.675, 1.677]}, "charge_+1": {"change_in_formation_energy_meV": [66, 0, -104], "the_same_at_the_conduction_band_meV": [80, 0, -99], "mean_distance_from_F_to_its_3_nearest_Hf_Å": [2.241, 2.243, 2.247], "mean_distance_from_S_to_its_3_nearest_Hf_Å": [2.457, 2.456, 2.454]}, "charge_-1": {"change_in_formation_energy_meV": [264, 0, -222], "mean_distance_from_S_to_its_3_nearest_Hf_Å": [2.474, 2.477, 2.482], "mean_distance_from_F_to_its_3_nearest_Hf_Å": [2.263, 2.272, 2.282]}, "(+3/+1)_above_the_valence_band_eV": [1.8, 1.844, 1.89], "(+1/-1)_between_different_centres_above_the_valence_band_eV": [5.417, 5.318, 5.259]}, "biaxial_strain_on_(0 0 1)": {"strain_%": [-2.0, -1.0, 0.0, 1.0, 2.0], "stress_GPa": [-8.91, -4.41, 0.0, 4.24, 8.28], "volume_change_per_unit_strain": 1.08, "band_gap_eV": [5.882, 5.782, 5.718, 5.67, 5.63], "rise_of_the_valence_top_beyond_its_mean_slope_meV": [-37, -8, 0, -7, -28], "charge_+3": {"change_in_formation_energy_meV": [253, 153, 0, -194, -429], "the_same_at_the_conduction_band_meV": [744, 344, 0, -339, -693], "mean_distance_from_F_to_its_3_nearest_Hf_Å": [2.23, 2.239, 2.249, 2.259, 2.272], "mean_distance_from_S_to_its_1_nearest_O_Å": [1.67, 1.673, 1.675, 1.678, 1.681]}, "charge_+1": {"change_in_formation_energy_meV": [524, 261, 0, -263, -529], "the_same_at_the_conduction_band_meV": [687, 325, 0, -311, -617], "mean_distance_from_F_to_its_3_nearest_Hf_Å": [2.222, 2.233, 2.243, 2.255, 2.267], "mean_distance_from_S_to_its_3_nearest_Hf_Å": [2.443, 2.449, 2.456, 2.465, 2.473]}, "charge_-1": {"change_in_formation_energy_meV": [332, 164, 0, -168, -341], "mean_distance_from_S_to_its_3_nearest_Hf_Å": [2.47, 2.472, 2.477, 2.484, 2.493], "mean_distance_from_F_to_its_3_nearest_Hf_Å": [2.266, 2.269, 2.272, 2.277, 2.281]}, "(+3/+1)_above_the_valence_band_eV": [1.979, 1.898, 1.844, 1.809, 1.793], "(+1/-1)_between_different_centres_above_the_valence_band_eV": [5.223, 5.27, 5.318, 5.366, 5.412]}, "uniaxial_stress_along_[1 0 0]": {"strain_%": [-1.0, 0.0, 1.0], "stress_GPa": [-2.48, 0.0, 2.59], "volume_change_per_unit_strain": 0.49, "band_gap_eV": [5.737, 5.718, 5.7], "charge_+3": {"change_in_formation_energy_meV": [-11, 0, 0], "the_same_at_the_conduction_band_meV": [46, 0, -55], "mean_distance_from_F_to_its_3_nearest_Hf_Å": [2.248, 2.249, 2.25], "mean_distance_from_S_to_its_1_nearest_O_Å": [1.676, 1.675, 1.676]}, "charge_+1": {"change_in_formation_energy_meV": [-11, 0, -1], "the_same_at_the_conduction_band_meV": [8, 0, -19], "mean_distance_from_F_to_its_3_nearest_Hf_Å": [2.244, 2.243, 2.243], "mean_distance_from_S_to_its_3_nearest_Hf_Å": [2.457, 2.456, 2.456]}, "charge_-1": {"change_in_formation_energy_meV": [141, 0, -135], "mean_distance_from_S_to_its_3_nearest_Hf_Å": [2.475, 2.477, 2.479], "mean_distance_from_F_to_its_3_nearest_Hf_Å": [2.267, 2.272, 2.278]}, "(+3/+1)_above_the_valence_band_eV": [1.843, 1.844, 1.843], "(+1/-1)_between_different_centres_above_the_valence_band_eV": [5.395, 5.318, 5.251]}}, "run_times": ["HSE06 relaxation and search for lower states of the perfect supercell, in the DFT code (144 atoms): 42 s on one H200.", "HSE06 relaxation and search for lower states, in the DFT code, 3 runs (144 atoms): 49 to 56 s each on one H100.", "HSE06 relaxations and searches for lower states under strain of the perfect supercell, in the DFT code, 2 runs (144 atoms): 76 to 92 s each on one H200.", "HSE06 relaxations and searches for lower states under strain of the perfect supercell, in the DFT code (144 atoms): 138 s on one H100.", "HSE06 relaxations and searches for lower states under strain, in the DFT code, 3 runs (144 atoms): 291 to 385 s each on one H100.", "DD-r²SCAN relaxation and search for lower states of the perfect supercell, in the DFT code (144 atoms): 56 s on one H200.", "DD-r²SCAN relaxation and search for lower states, in the DFT code, 3 runs (144 atoms): 63 to 86 s each on one H100.", "r²SCAN relaxation and search for lower states of the perfect supercell, in the DFT code (144 atoms): 178 s on 16 vCPUs (AMD EPYC).", "r²SCAN relaxation and search for lower states, in the DFT code, 3 runs (144 atoms): 275 to 653 s each on 16 vCPUs (AMD EPYC 9755, Intel Xeon 6975P-C)."]}